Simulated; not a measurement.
{"material": "Fm-3m Cu(110) on F-43m TiCoSb(110)", "family": "metals on semiconductors and insulators", "design": {"substrate": "TiCoSb", "film": "Cu", "fit": 1}, "method": "One abrupt interface between two stoichiometric slabs in vacuum, at 0 K, with the film strained to the substrate. Indices are on the axes of each space group's standard setting. Each crystal was relaxed beforehand in r²SCAN+rVV10 in VASP. The learned potential PET-MAD ranked its faces and endings, and with D3 chose the arrangement, and but for magnetic metals and some other magnets set the film's thinning and inner displacements and each slab's far face, which DFT holds as they are. r²SCAN+rVV10 in our DFT code (PAW, 480 eV, dipole correction) relaxed up to 6 Å on each side of the interface, and the same atoms of each slab alone, for up to three pairs of endings. The values are those of the pair with the highest work of separation less the cost of its two cuts, which is the potential's less what the bare slabs gain in DFT. Band edges are those of the unstrained bulk crystals in HSE06, plus any spin–orbit shift from r²SCAN in VASP, lined up by the atoms' potentials in each slab's middle, and followed to the interface along any field there.", "check_against_measurements": {"summary": "The barriers were compared with published measurements on 249 pairs, whatever face was measured and with a pair's two barriers related by its measured gap, and were 0.45 eV off for electrons and 0.53 for holes (root mean square), with the largest misses on wide gaps. Their differences between two substrates under one metal beat predicting none, though for electrons only narrowly without the gaps of over 5 eV, but those between two metals on one substrate didn't: they were 0.44 eV off against 0.38, though 70% of those measured at 0.2 eV or more had the right sign. The works were compared with those of 62 pairs, mostly from liquid drops on ceramics or glass and then raised by 28% (the median by which the solid metals' calculated surface energies exceed their liquids' measured surface tensions), and were 0.76 J/m² too high on average, most of all on nitrides, SiC and diamond, and their differences were worse than predicting none (1.04 against 0.54 J/m²). The dipole is unchecked. Where two metals' barriers were calculated to differ by 0.65 eV or more, the measured difference was typically a third of that, so a ranking of metals is the calculation's, and may not hold in real contacts. The 25 electron barriers that were calculated at 0.6 eV or less, with 1.5 eV or more for holes, were 0.5 eV too low on average. About a fifth of the library was added after this comparison: most of its magnets, ordered alloys and semimetals, every crystal of over 24 atoms, and those with Pr, Nd or a noble gas. Eleven electron barriers with those metals, seven of them Cr's, were then 0.77 eV off, or 0.43 without Cr on BN, which was 2.2 eV too low. Three more were stopped unfinished.", "properties": {"electron barrier": {"bar": "missed, with an error in a change of substrate of 0.63 eV, against a bar of 0.40 and 1.31 for predicting no change", "least_change_taken_as_resolved": "0.65 eV"}, "hole barrier": {"bar": "missed, with an error in a change of substrate of 0.80 eV, against a bar of 0.40 and 1.71 for predicting no change", "least_change_taken_as_resolved": "0.8 eV"}}, "failed": {"a barrier's change between two metals on one substrate": "an error of 0.44 eV, against a bar of 0.40 and 0.38 for predicting no change", "work of separation": "an error in a change of 1.04 J/m², against a bar of 0.45 and 0.54 for predicting no change"}}, "known_limit": "Against measurements of liquid metals on crystals with a gap, this method's works of separation did worse than predicting no change. They are those of ideal, clean faces, and can be many times the measured ones, above all on diamond, SiC and nitrides. Our DFT code often warns that a k-mesh, which is shifted off Γ, lacks the crystal's symmetry. For 107 bulk crystals with that warning, the HSE06 gaps were within 0.1 eV of VASP's. Its effect on the slabs is untested.", "warnings": ["Nothing tests how far the two crystals would react in time, or whether this interface could be grown. Other faces, endings or oxygen contents can give very different values."], "caution": "Some of these results are doubtful; see the notes after them.", "substrate": {"formula": "TiCoSb", "space_group": "F-43m", "lattice_lengths_A": [5.84, 5.84, 5.84], "face": "(110)", "cells_in_the_ending": 1, "outer_planes_before_relaxing": "TiCoSb, TiCoSb at 2.1 Å", "on_the_relaxed_bare_face": "each element's outermost atom lies at a depth of 0.0 Å for Sb, 0.4 Å for Ti and 0.4 Å for Co", "hse06_gap_eV": 1.4, "r2scan_rvv10_gap_without_spin_orbit_coupling_eV": 1.21, "spin_orbit_coupling_included": true, "bare_ionisation_energy_eV": 4.84, "bare_electron_affinity_eV": 3.44}, "film": {"formula": "Cu", "space_group": "Fm-3m", "lattice_lengths_A": [3.569, 3.569, 3.569], "face": "(110)", "cells_in_the_ending": 1, "outer_planes_before_relaxing": "Cu, Cu at 1.3 Å, Cu at 2.5 Å", "note": "The lattice lengths are the unstrained crystal's, and the bare levels the strained film's.", "bare_work_function_eV": 4.54}, "fit": "8 cells of Cu(110) on 3 of TiCoSb(110), with [001] along [1-1-2], in 72.3 Å² and 179 atoms; the film is strained by +0.2% and +0.2% in the plane and +0.1% along its normal", "values": {"electron_barrier_eV": 0.66, "hole_barrier_eV": 0.74, "work_of_separation_J_per_m2": 2.63, "shortest_distance_across_A": 2.4, "interface_dipole_eV": 0.44}, "standard_errors": {}, "definitions": {"electron_barrier_eV": "The substrate's conduction edge less the Fermi level.", "hole_barrier_eV": "The Fermi level less the substrate's valence edge.", "work_of_separation_J_per_m2": "The energy to part the interface into two relaxed slabs, with the film still strained.", "shortest_distance_across_A": "The shortest distance between an atom of the substrate and one of the film.", "interface_dipole_eV": "How far joining raises the film's levels against the substrate's, from where a common vacuum level puts them."}, "search": ["the learned potential PET-MAD, with D3's dispersion, relaxed 32 placings, and has a work of separation of 2.86 J/m² for this one", "TiCoSb ends, before relaxing and in one cell of its face, in TiCoSb, TiCoSb at 2.1 Å"], "other_endings": [], "bonding": "shortest distance across 2.40 Å (Cu–Co, the film's atom first); contacts within 1.17 times their covalent radii and 0.7 Å of both atoms' shortest: Cu–Co 8.3 per nm² at 2.40–2.74 Å, Cu–Sb 8.3 per nm² at 2.45–2.69 Å, Cu–Ti 8.3 per nm² at 2.47–2.76 Å", "structure": {"cell_A": [[4.129, 5.84, 0.0], [-8.258, 5.84, 0.0], [0.0, 0.0, 48.0]], "symbols": "Ti Co Sb Ti Co Sb Ti Co Sb Ti Co Sb Ti Co Sb Ti Co Sb Ti Co Sb Ti Co Sb Ti Co Sb Ti Co Sb Ti Co Sb Ti Co Sb Ti Co Sb Ti Co Sb Ti Co Sb Ti Co Sb Ti Co Sb Ti Co Sb Ti Co Sb Ti Co Sb Ti Co Sb Ti Co Sb Ti Co Sb Ti Co Sb Ti Co Sb Ti Co Sb Ti Co Sb Ti Co Sb Ti Co Sb Ti Co Sb Ti Co Sb Ti Co Sb Ti Co Sb Cu Cu Cu Cu Cu Cu Cu Cu Cu Cu Cu Cu Cu Cu Cu Cu Cu Cu Cu Cu Cu Cu Cu Cu Cu Cu Cu Cu Cu Cu Cu Cu Cu Cu Cu Cu Cu Cu Cu Cu Cu Cu Cu Cu Cu Cu Cu Cu Cu Cu Cu Cu Cu Cu Cu Cu Cu Cu Cu Cu Cu Cu Cu Cu Cu Cu Cu Cu Cu Cu Cu Cu Cu Cu Cu Cu Cu Cu Cu Cu", "substrate_atoms": 99, "positions_from_the_learned_potential_A": [[-4.13, 5.75, 7.39], [-2.07, 10.14, 7.42], [-4.13, 8.65, 7.07], [-2.06, 8.76, 9.23], [-4.13, 7.25, 9.3], [-2.07, 5.84, 9.35], [-4.13, 5.83, 11.38], [-2.07, 10.21, 11.39], [-4.13, 8.75, 11.34], [-2.06, 8.76, 13.41], [-4.13, 7.3, 13.41], [-2.06, 5.84, 13.41], [-4.13, 5.84, 15.48], [-6.19, 4.38, 15.48], [-4.13, 8.76, 15.48], [-2.06, 8.76, 17.54], [-4.13, 7.3, 17.54], [-2.06, 5.84, 17.54], [-4.13, 5.84, 19.61], [-6.19, 4.38, 19.61], [-4.13, 8.76, 19.61], [-2.06, 8.76, 21.67], [-4.13, 7.3, 21.67], [-2.06, 5.84, 21.67], [-4.11, 5.84, 23.73], [-2.07, 10.21, 23.71], [-4.14, 8.76, 23.72], [-2.07, 8.75, 25.72], [-4.12, 7.27, 25.75], [-2.07, 5.83, 25.84], [-4.17, 5.81, 27.92], [-6.22, 4.48, 27.77], [-4.01, 8.72, 27.78], [-4.13, 11.59, 7.39], [2.06, 4.3, 7.42], [-0.0, 2.81, 7.07], [-6.19, 8.76, 9.23], [-0.0, 1.41, 9.3], [-6.2, 5.84, 9.35], [-4.13, 11.67, 11.38], [2.06, 4.37, 11.39], [-0.0, 2.91, 11.34], [2.06, 2.92, 13.41], [0.0, 1.46, 13.41], [-6.19, 5.84, 13.41], [0.0, 0.0, 15.48], [2.06, 4.38, 15.48], [0.0, 2.92, 15.48], [2.06, 2.92, 17.54], [0.0, 1.46, 17.54], [-6.19, 5.84, 17.54], [0.0, 0.0, 19.61], [2.06, 4.38, 19.61], [-0.0, 2.92, 19.61], [2.06, 2.92, 21.67], [0.0, 1.46, 21.67], [-6.19, 5.84, 21.67], [-8.25, 5.84, 23.72], [2.06, 4.37, 23.71], [-0.0, 2.93, 23.73], [-6.2, 8.75, 25.81], [-0.01, 1.45, 25.76], [-6.18, 5.85, 25.75], [-4.18, 11.59, 27.71], [2.11, 4.36, 27.79], [-0.06, 2.86, 27.89], [-0.0, 5.75, 7.39], [-2.07, 4.3, 7.42], [-0.0, 8.65, 7.07], [-2.06, 2.92, 9.23], [-0.0, 7.25, 9.3], [2.06, 5.84, 9.35], [0.0, 5.83, 11.38], [-2.07, 4.37, 11.39], [-0.0, 8.75, 11.34], [-2.06, 2.92, 13.41], [0.0, 7.3, 13.41], [2.06, 5.84, 13.41], [-0.0, 5.84, 15.48], [-2.06, 4.38, 15.48], [-4.13, 2.92, 15.48], [-2.06, 2.92, 17.54], [0.0, 7.3, 17.54], [2.06, 5.84, 17.54], [-0.0, 5.84, 19.61], [-2.06, 4.38, 19.61], [-4.13, 2.92, 19.61], [-2.06, 2.92, 21.67], [0.0, 7.3, 21.67], [2.06, 5.84, 21.67], [-0.02, 5.84, 23.73], [-2.06, 4.38, 23.74], [-4.12, 2.93, 23.72], [-2.05, 2.93, 25.79], [-0.0, 7.27, 25.75], [2.06, 5.83, 25.74], [0.11, 5.85, 27.85], [-2.1, 4.45, 27.93], [-0.06, 8.78, 27.73], [0.98, 2.05, 40.93], [-7.27, 5.7, 39.79], [0.98, 2.05, 38.5], [-7.28, 5.7, 37.26], [0.98, 2.05, 36.03], [-7.28, 5.7, 34.78], [0.97, 2.05, 33.56], [-7.28, 5.7, 32.3], [0.95, 2.02, 31.1], [-7.05, 5.71, 29.84], [3.05, 4.97, 40.93], [-5.21, 8.62, 39.79], [3.05, 4.97, 38.5], [-5.21, 8.62, 37.26], [3.05, 4.97, 36.03], [-5.21, 8.63, 34.77], [3.05, 4.97, 33.51], [-5.21, 8.63, 32.27], [3.07, 4.98, 30.89], [-5.4, 8.58, 29.83], [-1.08, 3.51, 40.93], [-1.08, 1.32, 39.79], [-1.08, 3.51, 38.5], [-1.08, 1.32, 37.26], [-1.08, 3.51, 36.03], [-1.08, 1.31, 34.77], [-1.07, 3.5, 33.56], [-1.11, 1.3, 32.26], [-1.09, 3.52, 31.09], [-0.99, 1.28, 29.75], [0.98, 6.43, 40.93], [0.98, 4.24, 39.79], [0.98, 6.43, 38.5], [0.98, 4.24, 37.26], [0.98, 6.43, 36.03], [0.99, 4.25, 34.78], [0.99, 6.43, 33.54], [1.0, 4.24, 32.31], [0.99, 6.41, 30.97], [0.91, 4.27, 29.89], [-3.15, 4.97, 40.93], [-3.15, 2.78, 39.79], [-3.14, 4.97, 38.5], [-3.15, 2.78, 37.26], [-3.15, 4.97, 36.03], [-3.14, 2.79, 34.78], [-3.14, 4.98, 33.53], [-3.14, 2.78, 32.31], [-3.17, 4.97, 31.01], [-3.0, 2.74, 29.88], [-1.08, 7.89, 40.93], [-1.08, 5.7, 39.79], [-1.08, 7.89, 38.5], [-1.08, 5.7, 37.26], [-1.08, 7.89, 36.03], [-1.08, 5.7, 34.8], [-1.07, 7.89, 33.57], [-1.06, 5.69, 32.33], [-1.04, 7.86, 31.08], [-1.22, 5.72, 29.9], [-5.21, 6.43, 40.93], [-5.21, 4.24, 39.79], [-5.21, 6.43, 38.5], [-5.21, 4.24, 37.26], [-5.21, 6.43, 36.03], [-5.21, 4.25, 34.79], [-5.21, 6.44, 33.54], [-5.21, 4.24, 32.33], [-5.13, 6.44, 31.05], [-5.18, 4.15, 29.91], [-3.15, 9.35, 40.93], [-3.15, 7.16, 39.79], [-3.14, 9.35, 38.5], [-3.15, 7.16, 37.26], [-3.15, 9.35, 36.03], [-3.15, 7.16, 34.78], [-3.15, 9.35, 33.54], [-3.11, 7.17, 32.3], [-3.15, 9.37, 31.05], [-3.13, 7.25, 29.81]], "relaxed_positions_A": [[-4.13, 5.75, 7.39], [-2.07, 10.14, 7.42], [-4.13, 8.65, 7.07], [-2.06, 8.76, 9.23], [-4.13, 7.25, 9.3], [-2.07, 5.84, 9.35], [-4.13, 5.83, 11.38], [-2.07, 10.21, 11.39], [-4.13, 8.75, 11.34], [-2.06, 8.76, 13.41], [-4.13, 7.3, 13.41], [-2.06, 5.84, 13.41], [-4.13, 5.84, 15.48], [-6.19, 4.38, 15.48], [-4.13, 8.76, 15.48], [-2.06, 8.76, 17.54], [-4.13, 7.3, 17.54], [-2.06, 5.84, 17.54], [-4.13, 5.84, 19.61], [-6.19, 4.38, 19.61], [-4.13, 8.76, 19.61], [-2.06, 8.76, 21.67], [-4.13, 7.3, 21.67], [-2.06, 5.84, 21.67], [-4.12, 5.84, 23.73], [-2.07, 10.21, 23.72], [-4.14, 8.76, 23.73], [-2.07, 8.77, 25.74], [-4.12, 7.27, 25.77], [-2.07, 5.84, 25.84], [-4.17, 5.79, 27.9], [-6.22, 4.46, 27.8], [-4.03, 8.71, 27.8], [-4.13, 11.59, 7.39], [2.06, 4.3, 7.42], [-0.0, 2.81, 7.07], [-6.19, 8.76, 9.23], [-0.0, 1.41, 9.3], [-6.2, 5.84, 9.35], [-4.13, 11.67, 11.38], [2.06, 4.37, 11.39], [-0.0, 2.91, 11.34], [2.06, 2.92, 13.41], [0.0, 1.46, 13.41], [-6.19, 5.84, 13.41], [0.0, 0.0, 15.48], [2.06, 4.38, 15.48], [0.0, 2.92, 15.48], [2.06, 2.92, 17.54], [0.0, 1.46, 17.54], [-6.19, 5.84, 17.54], [0.0, 0.0, 19.61], [2.06, 4.38, 19.61], [0.0, 2.92, 19.61], [2.06, 2.92, 21.67], [0.0, 1.46, 21.67], [-6.19, 5.84, 21.67], [-8.26, 5.84, 23.73], [2.06, 4.38, 23.73], [0.0, 2.92, 23.73], [-6.2, 8.77, 25.83], [-0.01, 1.46, 25.79], [-6.18, 5.87, 25.77], [-4.18, 11.57, 27.72], [2.11, 4.37, 27.82], [-0.07, 2.85, 27.93], [-0.0, 5.75, 7.39], [-2.07, 4.3, 7.42], [-0.0, 8.65, 7.07], [-2.06, 2.92, 9.23], [-0.0, 7.25, 9.3], [2.06, 5.84, 9.35], [0.0, 5.83, 11.38], [-2.07, 4.37, 11.39], [-0.0, 8.75, 11.34], [-2.06, 2.92, 13.41], [0.0, 7.3, 13.41], [2.06, 5.84, 13.41], [0.0, 5.84, 15.48], [-2.06, 4.38, 15.48], [-4.13, 2.92, 15.48], [-2.06, 2.92, 17.54], [0.0, 7.3, 17.54], [2.06, 5.84, 17.54], [0.0, 5.84, 19.61], [-2.06, 4.38, 19.61], [-4.13, 2.92, 19.61], [-2.06, 2.92, 21.67], [0.0, 7.3, 21.67], [2.06, 5.84, 21.67], [-0.02, 5.84, 23.73], [-2.06, 4.38, 23.75], [-4.12, 2.92, 23.73], [-2.06, 2.94, 25.81], [0.0, 7.28, 25.77], [2.05, 5.85, 25.75], [0.09, 5.8, 27.84], [-2.1, 4.44, 27.93], [-0.07, 8.74, 27.78], [0.99, 2.05, 41.03], [-7.26, 5.7, 39.89], [0.99, 2.05, 38.6], [-7.27, 5.71, 37.36], [0.99, 2.06, 36.13], [-7.27, 5.7, 34.86], [0.98, 2.05, 33.61], [-7.28, 5.7, 32.35], [0.96, 2.03, 31.14], [-7.05, 5.72, 29.86], [3.06, 4.97, 41.03], [-5.2, 8.62, 39.89], [3.06, 4.97, 38.6], [-5.2, 8.62, 37.36], [3.06, 4.98, 36.13], [-5.2, 8.63, 34.86], [3.06, 4.98, 33.55], [-5.2, 8.64, 32.33], [3.08, 4.99, 30.95], [-5.39, 8.61, 29.87], [-1.07, 3.51, 41.03], [-1.07, 1.32, 39.89], [-1.07, 3.51, 38.6], [-1.07, 1.33, 37.36], [-1.07, 3.52, 36.13], [-1.07, 1.32, 34.86], [-1.07, 3.51, 33.61], [-1.11, 1.31, 32.32], [-1.07, 3.53, 31.13], [-0.98, 1.26, 29.78], [0.99, 6.43, 41.03], [0.99, 4.24, 39.89], [0.99, 6.43, 38.6], [0.99, 4.25, 37.36], [0.99, 6.44, 36.13], [1.0, 4.25, 34.86], [0.99, 6.43, 33.58], [1.01, 4.25, 32.35], [0.98, 6.43, 31.0], [0.91, 4.29, 29.91], [-3.14, 4.97, 41.03], [-3.14, 2.78, 39.89], [-3.13, 4.97, 38.6], [-3.14, 2.79, 37.36], [-3.14, 4.98, 36.13], [-3.14, 2.79, 34.86], [-3.12, 4.98, 33.58], [-3.14, 2.79, 32.35], [-3.16, 4.98, 31.07], [-2.98, 2.76, 29.9], [-1.07, 7.89, 41.03], [-1.07, 5.7, 39.89], [-1.07, 7.89, 38.6], [-1.07, 5.71, 37.36], [-1.07, 7.9, 36.13], [-1.07, 5.7, 34.87], [-1.06, 7.9, 33.61], [-1.05, 5.7, 32.37], [-1.05, 7.88, 31.1], [-1.24, 5.73, 29.91], [-5.2, 6.43, 41.03], [-5.2, 4.24, 39.89], [-5.2, 6.43, 38.6], [-5.2, 4.25, 37.36], [-5.2, 6.44, 36.13], [-5.2, 4.25, 34.87], [-5.2, 6.44, 33.59], [-5.21, 4.24, 32.37], [-5.15, 6.45, 31.1], [-5.16, 4.19, 29.93], [-3.14, 9.35, 41.03], [-3.14, 7.16, 39.89], [-3.13, 9.35, 38.6], [-3.14, 7.16, 37.36], [-3.14, 9.36, 36.13], [-3.14, 7.16, 34.86], [-3.14, 9.35, 33.59], [-3.11, 7.18, 32.34], [-3.14, 9.37, 31.07], [-3.17, 7.23, 29.84]], "largest_force_eV_per_A": 0.019}, "notes_on_the_results": {"warnings": ["Alone, the slab of TiCoSb has states deep in its gap, as a face that isn't fully reconstructed does. Its bare levels, the dipole and the work may therefore be far from a real surface's, and so may the line-up where the crystals hardly bond."]}, "run_times": ["structure search with the learned potential PET-MAD and D3 (179 atoms): 184 s on 16 vCPUs (Intel Xeon).", "r²SCAN+rVV10 potentials and edges of a bulk crystal in our DFT code (3 atoms): 10 s on 16 vCPUs (Intel Xeon).", "HSE06 band edges of a bulk crystal in our DFT code (3 atoms): 9 s on 16 vCPUs (AMD EPYC).", "r²SCAN+rVV10 relaxation of a slab in our DFT code, 3 runs (80 to 179 atoms): 75 to 824 s each on 16 vCPUs (AMD EPYC).", "r²SCAN+rVV10 single point of a slab in our DFT code (179 atoms): 740 s on 60 vCPUs (Intel Xeon).", "r²SCAN+rVV10 single point of a slab in our DFT code, 2 runs (80 to 99 atoms): 219 to 272 s each on 16 vCPUs (AMD EPYC)."]}